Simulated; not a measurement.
{"formula": "BaGaAsO", "space_group": "P6_3mc", "property": "phonon spectrum", "method": {"name": "harmonic phonons by finite displacements in r²SCAN", "program": "The DFT code for the forces and phonopy 4.13 for the interpolation, with our own scripts for the force constants and sums", "known_error": "In our tests of r²SCAN on insulators without moments, the highest optical frequency at Γ, without any longitudinal shift, was typically 1.3% from the measured one (91 crystals) and the entropy at 298 K 1.2% (62), with nine in ten within about 6 and 4%, but one soft polar mode was 30% too low."}, "notes": ["The force constants are from frozen waves at 4 distinct wavevectors, on a superlattice that is at least 8 Å across.", "The LO–TO splitting is from Born charges and ε∞ found by perturbation theory with r²SCAN.", "On a superlattice under 10 Å across the displacements may be off by 5% or more, since it has few of the long waves on which they rest.", "The sums over the modes are given whether or not the crystal survives to each temperature, and leave out anharmonicity and thermal expansion.", "An instability between the calculated wavevectors could be missed, as could a weak one to a uniform strain.", "The Debye temperature is that of a Debye spectrum with the same mean frequency, and can lie far from the usual one, which rests on the sound waves.", "The dispersion's lines are in the reciprocal axes of the conventional cell, and run from Γ up to the wave that doubles the primitive cell. A point with * is interpolated, which is least sure for the lowest branches, and can make a real mode imaginary. At ζ = 0 the longitudinal modes have their shift for that direction. On a superlattice under 10 Å across, a low mode with * can be off by half or more, as one was in our test of HfVGe.", "The remaining notes are on the crystal's structure and ground state.", "The gap in r²SCAN is typically 20 to 30% too narrow, by our tests."], "structure": {"cell": {"a": 4.153, "c": 12.34}, "sites": [["Ba", "2b", "1/3", "2/3", 0], ["Ga", "2a", 0, 0, 0.222], ["As", "2b", "1/3", "2/3", 0.2901], ["O", "2a", 0, 0, 0.0718]], "relaxed_in": "r²SCAN", "starting_structure": "a guess, made by putting other elements into another crystal's structure, and relaxing or resizing it with learned potentials"}, "values": {"has_imaginary_modes": false, "highest_frequency_cm-1": 637, "optical_frequencies_at_gamma_cm-1": [49, 49, 73, 73, 86, 86, 88, 125, 126, 209, 209, 210, 210, 211, 214, 296, 296, 300, 300, 571, 637], "frequencies_at_zone_boundary_cm-1": {"A": [31, 31, 31, 31, 54, 54, 81, 81, 81, 81, 147, 147, 210, 210, 210, 210, 213, 213, 298, 298, 298, 298, 636, 636], "M": [52, 65, 65, 68, 100, 101, 107, 108, 130, 140, 157, 164, 195, 195, 195, 199, 219, 220, 290, 293, 355, 368, 542, 544], "L": [58, 58, 66, 66, 103, 103, 105, 105, 135, 135, 161, 161, 195, 195, 197, 197, 220, 220, 291, 291, 362, 362, 543, 543]}, "dispersion_cm-1": {"(ζ, 0, 0)": {"ζ = 0": [0, 0, 0, 49, 49, 73, 73, 86, 88, 88, 125, 126, 209, 209, 210, 211, 214, 228, 296, 300, 300, 348, 571, 637], "ζ = 1/8*": [25, 30, 49, 52, 63, 70, 79, 88, 99, 106, 115, 124, 192, 205, 207, 208, 227, 230, 295, 299, 324, 351, 566, 608], "ζ = 1/4*": [44, 53, 54, 70, 75, 90, 92, 94, 117, 120, 128, 135, 186, 196, 203, 203, 230, 232, 294, 295, 346, 359, 555, 569], "ζ = 3/8*": [50, 61, 65, 67, 92, 98, 102, 104, 131, 139, 145, 150, 193, 196, 197, 198, 224, 225, 291, 293, 354, 366, 547, 548], "ζ = 1/2": [52, 65, 65, 68, 100, 101, 107, 108, 130, 140, 157, 164, 195, 195, 195, 199, 219, 220, 290, 293, 355, 368, 542, 544]}, "(ζ, ζ, 0)": {"ζ = 0": [0, 0, 0, 49, 49, 73, 73, 86, 88, 88, 125, 126, 209, 209, 210, 211, 214, 228, 296, 300, 300, 348, 571, 637], "ζ = 1/6*": [59, 61, 65, 65, 76, 90, 103, 104, 118, 124, 130, 138, 187, 194, 203, 203, 227, 229, 297, 298, 347, 358, 552, 560], "ζ = 1/4*": [58, 70, 85, 85, 93, 98, 121, 126, 132, 136, 146, 147, 191, 192, 199, 200, 217, 218, 305, 310, 342, 353, 542, 544], "ζ = 1/3*": [62, 62, 93, 94, 106, 106, 128, 128, 146, 146, 147, 153, 183, 183, 201, 201, 213, 215, 324, 324, 333, 333, 538, 542], "ζ = 1/2": [52, 65, 65, 68, 100, 101, 107, 108, 130, 140, 157, 164, 195, 195, 195, 199, 219, 220, 290, 293, 355, 368, 542, 544]}, "(0, 0, ζ)": {"ζ = 0": [0, 0, 0, 49, 49, 73, 73, 86, 86, 88, 125, 160, 209, 209, 210, 210, 211, 214, 296, 296, 300, 300, 636, 637], "ζ = 1/8*": [8, 8, 14, 47, 47, 74, 74, 85, 86, 86, 128, 159, 209, 209, 210, 210, 211, 214, 296, 296, 300, 300, 636, 637], "ζ = 1/4*": [16, 16, 27, 43, 43, 76, 76, 76, 85, 85, 133, 156, 209, 209, 210, 210, 211, 214, 296, 296, 300, 300, 636, 636], "ζ = 3/8*": [24, 24, 38, 38, 41, 66, 79, 79, 83, 83, 140, 152, 210, 210, 210, 210, 212, 213, 297, 297, 299, 299, 636, 636], "ζ = 1/2": [31, 31, 31, 31, 54, 54, 81, 81, 81, 81, 147, 147, 210, 210, 210, 210, 213, 213, 298, 298, 298, 298, 636, 636]}}, "density_of_states": {"bin_width_cm-1": 40, "percent_of_modes": [1, 16, 17, 16, 12, 13, 0, 8, 7, 1, 0, 0, 0, 6, 2, 0]}, "mean_frequency_cm-1": 201, "mean_frequency_by_element_cm-1": {"Ba": 99, "Ga": 178, "As": 154, "O": 372}, "debye_temperature_of_the_mean_frequency_K": 385, "widest_gap_cm-1": 170, "branch_groups": [{"branches": 12, "range_cm-1": [0, 164], "kinetic_energy_percent": {"Ba": 47, "As": 29, "Ga": 21}}, {"branches": 6, "range_cm-1": [183, 232], "kinetic_energy_percent": {"Ga": 52, "As": 42}}, {"branches": 4, "range_cm-1": [290, 368], "kinetic_energy_percent": {"O": 93}}, {"branches": 2, "range_cm-1": [538, 637], "kinetic_energy_percent": {"O": 85, "Ga": 14}}], "zero_point_energy_meV_per_atom": 37.3, "vibrational_free_energy_meV_per_atom": {"50 K": 37, "100 K": 33, "200 K": 14, "298 K": -15, "600 K": -146, "1000 K": -377}, "vibrational_entropy_J_per_K_mol_atoms": {"50 K": 4.1, "100 K": 11.7, "200 K": 23.9, "298 K": 32.6, "600 K": 49.0, "1000 K": 61.6}, "isochoric_heat_capacity_J_per_K_mol_atoms": {"50 K": 7.5, "100 K": 14.6, "200 K": 20.5, "298 K": 22.5, "600 K": 24.3, "1000 K": 24.7}, "isochoric_specific_heat_at_298_K_J_per_g_K": 0.303, "mean_on_site_force_constant_N_per_m": {"Ba": 101, "Ga": 175, "As": 118, "O": 147}, "rms_displacement_along_one_axis_at_298_K_Å": {"Ba": 0.099, "Ga": 0.094, "As": 0.091, "O": 0.103}, "rms_displacement_along_one_axis_at_0_K_Å": {"Ba": 0.039, "Ga": 0.043, "As": 0.042, "O": 0.06}, "rms_displacement_by_axis_at_298_K_Å": {"Ba": {"c": 0.107, "perpendicular to c": 0.094}, "Ga": {"c": 0.089, "perpendicular to c": 0.097}, "As": {"c": 0.092, "perpendicular to c": 0.09}, "O": {"c": 0.093, "perpendicular to c": 0.107}}}, "ground_state": {"method": "r²SCAN", "program": "dft", "energy_above_hull_meV_per_atom": 0, "magnetic_order": "none"}, "notes_on_the_results": {"notes": ["The optical frequencies at Γ are without the shift of the longitudinal modes, which takes none above the highest.", "The zone's boundary is listed only where a wave doubles the cell. The softest mode there has 48% of its kinetic energy on Ba, 24% on As and 23% on Ga, and moves the atoms mostly perpendicular to c."]}, "run_times": {"this_property": ["r²SCAN single point (8 atoms, 256 k-points): 19 s on 4 vCPUs (AMD EPYC).", "r²SCAN single point, 28 runs: from 12 s (8 atoms, 256 k-points) to 28 s (16 atoms, 128 k-points) on 16 vCPUs (AMD EPYC), summing to 8.9 min.", "r²SCAN DFPT permittivity and Born charges with their ground state (8 atoms, 192 k-points, 980-point k-mesh for the density and further k-points of its own for the field's response): 69 s on 16 vCPUs (AMD EPYC).", "phonopy, phonon spectrum and thermal properties from given force constants (8 atoms): 2 s on 4 vCPUs (AMD EPYC).", "phonopy, phonon density of states from given force constants (8 atoms): 2 s on 4 vCPUs (AMD EPYC).", "phonopy, phonon dispersion from given force constants (8 atoms): 2 s on 4 vCPUs (AMD EPYC).", "Together these used 2.7 vCPU-hours."]}}